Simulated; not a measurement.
{"material": "Im-3m Nb(110) on C2/m As₂Te₃(201)", "family": "metals on semiconductors and insulators", "design": {"substrate": "As2Te3", "film": "Nb", "fit": 1}, "method": "One abrupt interface between two stoichiometric slabs in vacuum, at 0 K, with the film strained to the substrate. Indices are on the axes of each space group's standard setting. Each crystal was relaxed beforehand in r²SCAN+rVV10 in VASP. The learned potential PET-MAD ranked its faces and endings, and with D3 chose the arrangement, and but for magnetic metals and some other magnets set the film's thinning and inner displacements and each slab's far face, which DFT holds as they are. r²SCAN+rVV10 in our DFT code (PAW, 480 eV, dipole correction) relaxed up to 6 Å on each side of the interface, and the same atoms of each slab alone, for up to three pairs of endings. The values are those of the pair with the highest work of separation less the cost of its two cuts, which is the potential's less what the bare slabs gain in DFT. Band edges are those of the unstrained bulk crystals in HSE06, plus any spin–orbit shift from r²SCAN in VASP, lined up by the atoms' potentials in each slab's middle, and followed to the interface along any field there.", "check_against_measurements": {"summary": "The barriers were compared with published measurements on 249 pairs, whatever face was measured and with a pair's two barriers related by its measured gap, and were 0.45 eV off for electrons and 0.53 for holes (root mean square), with the largest misses on wide gaps. Their differences between two substrates under one metal beat predicting none, though for electrons only narrowly without the gaps of over 5 eV, but those between two metals on one substrate didn't: they were 0.44 eV off against 0.38, though 70% of those measured at 0.2 eV or more had the right sign. The works were compared with those of 62 pairs, mostly from liquid drops on ceramics or glass and then raised by 28% (the median by which the solid metals' calculated surface energies exceed their liquids' measured surface tensions), and were 0.76 J/m² too high on average, most of all on nitrides, SiC and diamond, and their differences were worse than predicting none (1.04 against 0.54 J/m²). The dipole is unchecked. Where two metals' barriers were calculated to differ by 0.65 eV or more, the measured difference was typically a third of that, so a ranking of metals is the calculation's, and may not hold in real contacts. The 25 electron barriers that were calculated at 0.6 eV or less, with 1.5 eV or more for holes, were 0.5 eV too low on average. About a fifth of the library was added after this comparison: most of its magnets, ordered alloys and semimetals, every crystal of over 24 atoms, and those with Pr, Nd or a noble gas. Eleven electron barriers with those metals, seven of them Cr's, were then 0.77 eV off, or 0.43 without Cr on BN, which was 2.2 eV too low. Three more were stopped unfinished.", "properties": {"electron barrier": {"bar": "missed, with an error in a change of substrate of 0.63 eV, against a bar of 0.40 and 1.31 for predicting no change", "least_change_taken_as_resolved": "0.65 eV"}, "hole barrier": {"bar": "missed, with an error in a change of substrate of 0.80 eV, against a bar of 0.40 and 1.71 for predicting no change", "least_change_taken_as_resolved": "0.8 eV"}}, "failed": {"a barrier's change between two metals on one substrate": "an error of 0.44 eV, against a bar of 0.40 and 0.38 for predicting no change", "work of separation": "an error in a change of 1.04 J/m², against a bar of 0.45 and 0.54 for predicting no change"}}, "known_limit": "Against measurements of liquid metals on crystals with a gap, this method's works of separation did worse than predicting no change. They are those of ideal, clean faces, and can be many times the measured ones, above all on diamond, SiC and nitrides. Our DFT code often warns that a k-mesh, which is shifted off Γ, lacks the crystal's symmetry. For 107 bulk crystals with that warning, the HSE06 gaps were within 0.1 eV of VASP's. Its effect on the slabs is untested.", "warnings": ["Spin–orbit coupling may close or invert As₂Te₃'s gap, which these edges don't allow for, so they may be out by a few tenths of an eV.", "Nothing tests how far the two crystals would react in time, or whether this interface could be grown. Other faces, endings or oxygen contents can give very different values."], "caution": "Some of these results are doubtful; see the notes after them.", "substrate": {"formula": "As2Te3", "space_group": "C2/m", "lattice_lengths_A": [14.653, 4.022, 10.022], "face": "(201)", "cells_in_the_ending": 1, "outer_planes_before_relaxing": "Te, Te at 0.6 Å, AsTe at 1.3 Å, As at 1.9 Å", "on_the_relaxed_bare_face": "each element's outermost atom lies at a depth of 0.0 Å for Te and 1.4 Å for As", "hse06_gap_eV": 0.67, "r2scan_rvv10_gap_without_spin_orbit_coupling_eV": 0.57, "spin_orbit_coupling_included": true, "bare_ionisation_energy_eV": 4.99, "bare_electron_affinity_eV": 4.32}, "film": {"formula": "Nb", "space_group": "Im-3m", "lattice_lengths_A": [3.294, 3.294, 3.294], "face": "(110)", "cells_in_the_ending": 1, "outer_planes_before_relaxing": "Nb, Nb at 2.3 Å", "note": "The lattice lengths are the unstrained crystal's, and the bare levels the strained film's.", "bare_work_function_eV": 4.73}, "fit": "14 cells of Nb(110) on 2 of As₂Te₃(201), with [1-12] along [010], in 103.6 Å² and 150 atoms; the film is strained by +1.2% and −4.7% in the plane and +2.7% along its normal", "values": {"electron_barrier_eV": 0.24, "hole_barrier_eV": 0.42, "work_of_separation_J_per_m2": 2.72, "shortest_distance_across_A": 2.53, "interface_dipole_eV": 0.17}, "standard_errors": {}, "definitions": {"electron_barrier_eV": "The substrate's conduction edge less the Fermi level.", "hole_barrier_eV": "The Fermi level less the substrate's valence edge.", "work_of_separation_J_per_m2": "The energy to part the interface into two relaxed slabs, with the film still strained.", "shortest_distance_across_A": "The shortest distance between an atom of the substrate and one of the film.", "interface_dipole_eV": "How far joining raises the film's levels against the substrate's, from where a common vacuum level puts them."}, "search": ["the learned potential PET-MAD, with D3's dispersion, relaxed 32 placings, and has a work of separation of 2.69 J/m² for this one", "As₂Te₃ ends, before relaxing and in one cell of its face, in Te, Te at 0.6 Å, AsTe at 1.3 Å, As at 1.9 Å"], "other_endings": [], "bonding": "shortest distance across 2.53 Å (Nb–As, the film's atom first); contacts within 1.17 times their covalent radii and 0.7 Å of both atoms' shortest: Nb–As 5.8 per nm² at 2.53–2.67 Å, Nb–Te 21.2 per nm² at 2.70–3.39 Å", "structure": {"cell_A": [[-8.043, 0.0, 0.0], [-2.011, -12.884, 0.0], [0.0, 0.0, 48.0]], "symbols": "Te Te As Te As As Te As Te Te Te Te As Te As As Te As Te Te Te Te As Te As As Te As Te Te Te Te As Te As As Te As Te Te Te Te As Te As As Te As Te Te Te Te As Te As As Te As Te Te Te Te As Te As As Te As Te Te Te Te As Te As As Te As Te Te Nb Nb Nb Nb Nb Nb Nb Nb Nb Nb Nb Nb Nb Nb Nb Nb Nb Nb Nb Nb Nb Nb Nb Nb Nb Nb Nb Nb Nb Nb Nb Nb Nb Nb Nb Nb Nb Nb Nb Nb Nb Nb Nb Nb Nb Nb Nb Nb Nb Nb Nb Nb Nb Nb Nb Nb Nb Nb Nb Nb Nb Nb Nb Nb Nb Nb Nb Nb Nb Nb", "substrate_atoms": 80, "positions_from_the_learned_potential_A": [[-6.03, -12.17, 7.36], [-4.02, -8.79, 7.91], [-4.01, -1.55, 8.66], [-6.04, -5.15, 8.61], [-4.02, -11.18, 9.2], [-6.04, -8.05, 9.79], [-6.02, -1.14, 10.4], [-4.02, -4.76, 10.4], [-6.03, -10.43, 11.09], [-4.02, -7.06, 11.68], [-6.03, -3.83, 13.0], [-4.02, -0.46, 13.64], [-6.03, -6.16, 14.24], [-4.02, -9.83, 14.39], [-4.02, -2.9, 14.92], [-4.02, -12.61, 15.49], [-4.02, -5.69, 16.03], [-6.03, -9.36, 16.18], [-6.03, -2.17, 16.77], [-6.03, -11.69, 17.42], [-4.02, -8.46, 18.68], [-6.03, -5.09, 19.33], [-4.02, -10.79, 19.92], [-4.02, -1.57, 20.07], [-6.03, -7.53, 20.6], [-4.02, -4.36, 21.18], [-6.03, -10.32, 21.71], [-6.03, -1.1, 21.86], [-4.02, -6.8, 22.45], [-6.03, -3.43, 23.1], [-4.03, -0.68, 25.07], [-3.94, -9.95, 24.92], [-5.38, -4.14, 26.92], [-7.53, -5.47, 26.05], [-4.05, -12.31, 26.39], [-5.97, -8.75, 26.12], [-7.08, -2.21, 28.99], [-5.1, -4.92, 29.24], [-6.63, -11.11, 28.9], [-4.14, -8.42, 29.04], [-2.0, -12.17, 7.36], [-8.04, -8.79, 7.91], [-8.03, -1.55, 8.66], [-2.02, -5.15, 8.61], [-8.04, -11.18, 9.2], [-2.01, -8.05, 9.79], [-2.0, -1.14, 10.4], [-8.04, -4.76, 10.4], [-2.0, -10.43, 11.09], [-8.04, -7.06, 11.68], [-2.01, -3.83, 13.0], [-8.04, -0.46, 13.64], [-2.01, -6.16, 14.24], [-8.04, -9.83, 14.39], [-8.04, -2.9, 14.92], [-8.04, -12.61, 15.49], [-8.04, -5.69, 16.03], [-2.01, -9.36, 16.18], [-2.01, -2.17, 16.77], [-2.01, -11.69, 17.42], [-8.04, -8.46, 18.68], [-2.01, -5.09, 19.33], [-8.04, -10.79, 19.92], [-8.04, -1.57, 20.07], [-2.01, -7.53, 20.6], [-8.04, -4.36, 21.18], [-2.01, -10.32, 21.71], [-2.01, -1.1, 21.86], [-8.04, -6.8, 22.45], [-2.01, -3.43, 23.1], [-8.13, -0.7, 25.08], [-7.98, -10.05, 24.97], [-1.62, -4.06, 26.87], [-3.45, -5.75, 25.96], [-8.06, -12.43, 26.4], [-1.91, -8.77, 26.17], [-2.57, -1.2, 29.05], [-1.74, -4.68, 29.23], [-2.06, -11.37, 28.88], [-7.73, -7.51, 29.04], [-6.13, -3.88, 40.65], [-7.42, -4.79, 38.36], [-6.12, -3.87, 35.97], [-7.42, -4.79, 33.59], [-6.21, -3.8, 31.25], [-8.71, -5.72, 40.65], [-1.96, -6.63, 38.36], [-8.71, -5.71, 35.97], [-1.94, -6.61, 33.67], [-8.63, -5.77, 31.19], [-3.4, -4.8, 40.65], [-4.69, -5.71, 38.36], [-3.4, -4.79, 35.97], [-4.72, -5.71, 33.58], [-3.41, -4.76, 31.19], [-8.57, -8.48, 40.65], [-1.82, -9.39, 38.36], [-8.57, -8.47, 35.97], [-1.83, -9.4, 33.66], [-8.61, -8.56, 31.38], [-3.25, -7.56, 40.65], [-4.55, -8.47, 38.36], [-3.25, -7.55, 35.97], [-4.56, -8.47, 33.54], [-3.16, -7.45, 31.37], [-5.98, -6.64, 40.65], [-7.28, -7.55, 38.36], [-5.98, -6.63, 35.97], [-7.24, -7.56, 33.55], [-5.93, -6.64, 31.01], [-8.42, -11.24, 40.65], [-9.72, -12.15, 38.36], [-8.42, -11.24, 35.97], [-9.72, -12.15, 33.57], [-8.39, -11.22, 31.15], [-3.11, -10.32, 40.65], [-4.4, -11.23, 38.36], [-3.11, -10.31, 35.97], [-4.39, -11.23, 33.57], [-3.13, -10.25, 31.16], [-5.84, -9.4, 40.65], [-7.13, -10.31, 38.36], [-5.84, -9.39, 35.97], [-7.1, -10.32, 33.58], [-5.85, -9.42, 31.05], [-6.27, -1.11, 40.65], [-7.56, -2.03, 38.36], [-6.27, -1.11, 35.97], [-7.59, -2.01, 33.54], [-6.22, -1.01, 31.29], [-0.96, -0.19, 40.65], [-2.25, -1.11, 38.36], [-0.95, -0.19, 35.97], [-2.22, -1.1, 33.55], [-0.9, -0.14, 31.05], [-5.7, -12.16, 40.65], [-4.98, -0.19, 38.36], [-5.69, -12.16, 35.97], [-4.96, -0.17, 33.65], [-5.61, -12.22, 31.19], [-0.81, -2.96, 40.65], [-2.11, -3.87, 38.36], [-0.81, -2.95, 35.97], [-2.08, -3.86, 33.58], [-0.85, -2.95, 31.04], [-3.54, -2.03, 40.65], [-4.83, -2.95, 38.36], [-3.54, -2.03, 35.97], [-4.86, -2.95, 33.67], [-3.62, -2.1, 31.38]], "relaxed_positions_A": [[-6.03, -12.17, 7.36], [-4.02, -8.79, 7.91], [-4.01, -1.55, 8.66], [-6.04, -5.15, 8.61], [-4.02, -11.18, 9.2], [-6.04, -8.05, 9.79], [-6.02, -1.14, 10.4], [-4.02, -4.76, 10.4], [-6.03, -10.43, 11.09], [-4.02, -7.06, 11.68], [-6.03, -3.83, 13.0], [-4.02, -0.46, 13.64], [-6.03, -6.16, 14.24], [-4.02, -9.83, 14.39], [-4.02, -2.9, 14.92], [-4.02, -12.61, 15.49], [-4.02, -5.69, 16.03], [-6.03, -9.36, 16.18], [-6.03, -2.17, 16.77], [-6.03, -11.69, 17.42], [-4.02, -8.46, 18.68], [-6.03, -5.09, 19.33], [-4.02, -10.79, 19.92], [-4.02, -1.57, 20.07], [-6.03, -7.53, 20.6], [-4.02, -4.36, 21.18], [-6.03, -10.32, 21.71], [-6.03, -1.1, 21.86], [-4.02, -6.8, 22.45], [-6.03, -3.43, 23.1], [-4.01, -0.69, 24.98], [-3.93, -9.85, 24.93], [-5.33, -4.17, 26.93], [-7.4, -5.57, 26.04], [-4.02, -12.29, 26.28], [-5.94, -8.71, 26.24], [-7.11, -2.19, 29.02], [-5.07, -4.96, 29.21], [-6.66, -11.11, 28.9], [-4.16, -8.45, 29.09], [-2.0, -12.17, 7.36], [-8.04, -8.79, 7.91], [-8.03, -1.55, 8.66], [-2.02, -5.15, 8.61], [-8.04, -11.18, 9.2], [-2.01, -8.05, 9.79], [-2.0, -1.14, 10.4], [-8.04, -4.76, 10.4], [-2.0, -10.43, 11.09], [-8.04, -7.06, 11.68], [-2.01, -3.83, 13.0], [-8.04, -0.46, 13.64], [-2.01, -6.16, 14.24], [-8.04, -9.83, 14.39], [-8.04, -2.9, 14.92], [-8.04, -12.61, 15.49], [-8.04, -5.69, 16.03], [-2.01, -9.36, 16.18], [-2.01, -2.17, 16.77], [-2.01, -11.69, 17.42], [-8.04, -8.46, 18.68], [-2.01, -5.09, 19.33], [-8.04, -10.79, 19.92], [-8.04, -1.57, 20.07], [-2.01, -7.53, 20.6], [-8.04, -4.36, 21.18], [-2.01, -10.32, 21.71], [-2.01, -1.1, 21.86], [-8.04, -6.8, 22.45], [-2.01, -3.43, 23.1], [-8.1, -0.71, 25.0], [-7.97, -9.96, 24.98], [-1.54, -4.14, 26.85], [-3.37, -5.86, 25.95], [-8.05, -12.39, 26.3], [-1.94, -8.65, 26.25], [-2.6, -1.15, 29.05], [-1.75, -4.66, 29.22], [-2.05, -11.35, 28.87], [-7.76, -7.52, 29.08], [-6.12, -3.88, 40.63], [-7.41, -4.8, 38.35], [-6.12, -3.88, 35.96], [-7.42, -4.8, 33.58], [-6.24, -3.84, 31.2], [-8.7, -5.73, 40.63], [-1.95, -6.64, 38.35], [-8.7, -5.72, 35.96], [-1.92, -6.64, 33.64], [-8.62, -5.76, 31.17], [-3.39, -4.81, 40.63], [-4.68, -5.72, 38.35], [-3.39, -4.8, 35.96], [-4.7, -5.73, 33.57], [-3.41, -4.8, 31.16], [-8.56, -8.49, 40.63], [-1.81, -9.4, 38.35], [-8.56, -8.48, 35.96], [-1.83, -9.41, 33.63], [-8.64, -8.6, 31.4], [-3.25, -7.57, 40.63], [-4.54, -8.48, 38.35], [-3.25, -7.56, 35.96], [-4.56, -8.46, 33.56], [-3.16, -7.48, 31.4], [-5.98, -6.65, 40.63], [-7.27, -7.56, 38.35], [-5.97, -6.64, 35.96], [-7.24, -7.59, 33.56], [-5.92, -6.65, 31.05], [-8.42, -11.25, 40.63], [-9.71, -12.16, 38.35], [-8.42, -11.24, 35.96], [-9.72, -12.16, 33.55], [-8.4, -11.25, 31.14], [-3.1, -10.33, 40.63], [-4.4, -11.24, 38.35], [-3.1, -10.32, 35.96], [-4.39, -11.25, 33.56], [-3.18, -10.29, 31.14], [-5.83, -9.41, 40.63], [-7.12, -10.32, 38.35], [-5.83, -9.4, 35.96], [-7.1, -10.34, 33.57], [-5.9, -9.44, 31.08], [-6.26, -1.12, 40.63], [-7.56, -2.04, 38.35], [-6.26, -1.12, 35.96], [-7.58, -2.01, 33.55], [-6.2, -1.02, 31.31], [-0.95, -0.2, 40.63], [-2.24, -1.12, 38.35], [-0.95, -0.2, 35.96], [-2.21, -1.14, 33.55], [-0.87, -0.17, 31.05], [-5.69, -12.17, 40.63], [-4.97, -0.2, 38.35], [-5.69, -12.16, 35.96], [-4.95, -0.2, 33.62], [-5.59, -12.21, 31.16], [-0.8, -2.96, 40.63], [-2.1, -3.88, 38.35], [-0.8, -2.96, 35.96], [-2.09, -3.87, 33.57], [-0.87, -2.96, 31.08], [-3.53, -2.04, 40.63], [-4.83, -2.96, 38.35], [-3.53, -2.04, 35.96], [-4.85, -2.96, 33.63], [-3.62, -2.13, 31.35]], "largest_force_eV_per_A": 0.039}, "notes_on_the_results": {"warnings": ["The joined cell has rearranged, moving an atom of As in As₂Te₃ by 2.6 Å, and another search could end elsewhere.", "The crystals have begun to react or mix, and the values include that. These atoms have lost at least half of their shortest bonds to their own crystal, and are bonded to the other: 2 As of As₂Te₃ (from Te to Nb) and 4 Te of As₂Te₃ (from As to Nb)."]}, "run_times": ["structure search with the learned potential PET-MAD and D3 (150 atoms): 316 s on 16 vCPUs (AMD EPYC).", "r²SCAN+rVV10 potentials and edges of a bulk crystal in our DFT code (10 atoms): 6 s on 16 vCPUs (AMD EPYC).", "HSE06 band edges of a bulk crystal in our DFT code (10 atoms): 19 s on 16 vCPUs (AMD EPYC).", "r²SCAN+rVV10 relaxation of a slab in our DFT code, 3 runs (70 to 150 atoms): 23 to 455 s each on 16 vCPUs (AMD EPYC, Intel Xeon).", "r²SCAN+rVV10 single point of a slab in our DFT code (150 atoms): 358 s on 60 vCPUs (Intel Xeon).", "r²SCAN+rVV10 single point of a slab in our DFT code, 2 runs (70 to 80 atoms): 30 to 130 s each on 16 vCPUs (AMD EPYC)."]}